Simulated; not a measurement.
{"formula": "BiCmRu2O7", "space_group": "Imma", "property": "magnetic ground state among collinear orders", "method": {"name": "r²SCAN", "program": "dft", "known_error": "On compounds of Ce, Yb and the actinides in our tests, it told rightly whether a magnet has a net moment or is an antiferromagnet in 29 of 41, and gave moments to 30 of 43 that have no magnetic order."}, "notes": ["The moments are spins alone, and a site's is that within a sphere whose radius is about 0.4 of its atom's shortest bond. That holds only a third to three quarters of a 4d or 5d ion's spin.", "A label such as Ru1 counts that element's sites, in the structure's order.", "The values with spin–orbit coupling rest on a further run, with no atom moved and the spins started along c. All the others leave it out.", "The polarisation is averaged over about 0.1 eV, and is negative since it favours the spin of the negative moments.", "Nearly all the compounds of Cm from which the hull is built are copies of like elements' compounds, so a missing competing phase is likelier than usual.", "The fillings of the 5f orbitals in these states weren't compared, so some of the difference between them may not be a coupling of the spins.", "Without a U, r²SCAN can turn an insulating oxide or halide with moments into a metal.", "The magnetic orders were compared without spin–orbit coupling, which is strong on Ru, and can change which is lowest.", "r²SCAN can give a metal moments that are too large, or that the real one lacks, and can choose the wrong order."], "caution": "Some of these results are doubtful; see the notes after them.", "structure": {"cell": {"a": 7.256, "b": 7.356, "c": 10.344}, "sites": [["Bi", "4c", 0.25, 0.25, 0.25], ["Cm", "4a", 0, 0, 0], ["Ru", "4b", 0, 0, 0.5], ["Ru", "4d", 0.25, 0.25, 0.75], ["O", "4e", 0, 0.25, 0.1234], ["O", "4e", 0, 0.25, 0.4228], ["O", "4e", 0, 0.25, 0.8353], ["O", "16j", 0.2023, 0.0451, 0.6262]], "relaxed_in": "r²SCAN", "starting_structure": "a guess, made by putting other elements into another crystal's structure, with its cell estimated from like compounds, by learned potentials and a fit to DFT's volumes"}, "values": {"magnetic_order": "ferrimagnetic", "kind_of_order_is_decided_in_this_method": false, "net_moment_μB_per_formula_unit": 0.0, "site_moments_μB": {"Cm": [6.26, -6.26], "Ru1": 1.05, "Ru2": -1.11, "O2": 0.13, "O3": -0.09}, "spin_polarisation_at_fermi_level_percent": -35, "with_spin_orbit": {"sizes_of_spin_moments_μB": {"Cm": 6.08, "Ru": 1.06}}, "without_it_on_the_same_k_points": {"sizes_of_spin_moments_μB": {"Cm": 6.26, "Ru": 1.08}}, "list_of_orders": [{"order": "the ground state's order (spins opposed in half of the Cm–Ru1 pairs at 3.63 Å, none of the Ru2–Ru2 pairs at 3.63 Å, half of the Cm–Ru2 pairs at 3.66 Å, all of the Ru1–Ru2 pairs at 3.66 Å, none of the Ru1–Ru1 pairs at 3.68 Å and half of the Cm–Ru1 pairs at 5.17 Å)", "energy_meV_per_magnetic_atom": -52}, {"order": "spins opposed in all of the Cm–Ru1 pairs at 3.63 Å, all of the Ru2–Ru2 pairs at 3.63 Å, half of the Cm–Ru2 pairs at 3.66 Å, half of the Ru1–Ru2 pairs at 3.66 Å, all of the Ru1–Ru1 pairs at 3.68 Å and none of the Cm–Ru1 pairs at 5.17 Å", "energy_meV_per_magnetic_atom": -51}, {"order": "spins opposed in none of the Cm–Ru1 pairs at 3.63 Å, none of the Ru2–Ru2 pairs at 3.63 Å, all of the Cm–Ru2 pairs at 3.66 Å, all of the Ru1–Ru2 pairs at 3.66 Å, none of the Ru1–Ru1 pairs at 3.68 Å and none of the Cm–Ru1 pairs at 5.17 Å", "energy_meV_per_magnetic_atom": -49}, {"order": "Cm opposed to Ru (spins opposed in all of the Cm–Ru1 pairs at 3.63 Å, none of the Ru2–Ru2 pairs at 3.63 Å, all of the Cm–Ru2 pairs at 3.66 Å, none of the Ru1–Ru2 pairs at 3.66 Å, none of the Ru1–Ru1 pairs at 3.68 Å and all of the Cm–Ru1 pairs at 5.17 Å)", "energy_meV_per_magnetic_atom": -0.2}, {"order": "parallel spins", "energy_meV_per_magnetic_atom": 0}]}, "ground_state": {"method": "r²SCAN", "program": "dft", "energy_above_hull_meV_per_atom": 9}, "notes_on_the_results": {"notes": ["By their coarse meshes of k-points, the list's energies can be several meV off.", "The magnetic order is undecided, since the lowest states are too close to rank with confidence. One of them has a net moment of 6.9 μB per formula unit, and the values are for another. Spins are opposed in half of the Cm–Ru1 pairs at 3.63 Å and in none of the Ru2–Ru2 pairs at 3.63 Å.", "No state is clearly lower than this one, of those found from 28 collinear starts. The list's distances and energies, per Cm or Ru atom, are from rougher runs with fewer k-points, on the structure relaxed from parallel spins. With the two compared states relaxed and with the full k-points, this state lies 56 meV per Cm or Ru atom below parallel spins. The list leaves out further states, from −49 up.", "The spin of the positive moments has a gap of 0.06 eV, with the Fermi level within 0.05 eV of its upper edge."]}}